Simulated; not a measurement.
{"material": "SnP", "structure_type": "space group Fm-3m", "space_group": "Fm-3m (225)", "method": "Plane-wave PAW DFT, on a perfect, fully ordered crystal. r²SCAN, PBEsol and RPBE each relaxed it at 0 K within its space group, and searched its primitive cell for a lower electronic or magnetic state. Each keeps its own lattice. The main method is r²SCAN, whose lattice and moments any further method takes, with no such search. Spin–orbit coupling is left out unless it's named. The values are thermal means at 295 K over the interpolated bands' Fermi surface, of both spins. ρλ is the resistivity times the mean free path if every state has the same path, and at equal specularity and reflection a lower one usually means that walls and grain boundaries cost less. Its mean is that of the mean conductivity. The ballistic conductance is per area of the named plane. Sheets are counted in the double-zone scheme where the space group sticks bands together. These values have no lab check of their own.", "conventional_cell_by_method": {"r²SCAN": {"a_A": 5.5516}, "PBEsol": {"a_A": 5.5138}, "RPBE": {"a_A": 5.6343}}, "primitive_cell_in_r²SCAN": {"vectors_A": [[0.0, 2.7758, 2.7758], [2.7758, 0.0, 2.7758], [2.7758, 2.7758, 0.0]], "fractional_sites": [["Sn", 0.0, 0.0, 0.0], ["P", 0.5, 0.5, 0.5]]}, "by_method": {"r²SCAN": {"rho_lambda_1e-16_ohm_m2": 9.18, "ballistic_conductance_1e15_S_m2": {"(001)": 0.727, "(110)": 0.831, "(111)": 0.875, "mean over all planes": 0.817}, "area_of_both_spins_per_A2": 33.3, "mean_speed_1e5_m_s": 14.6, "states_per_eV_and_atom": 0.305}, "PBEsol": {"rho_lambda_1e-16_ohm_m2": 8.9, "ballistic_conductance_1e15_S_m2": {"(001)": 0.754, "(110)": 0.858, "(111)": 0.902, "mean over all planes": 0.842}, "area_of_both_spins_per_A2": 34.3, "mean_speed_1e5_m_s": 14.4, "states_per_eV_and_atom": 0.312}, "RPBE": {"rho_lambda_1e-16_ohm_m2": 9.36, "ballistic_conductance_1e15_S_m2": {"(001)": 0.713, "(110)": 0.815, "(111)": 0.859, "mean over all planes": 0.801}, "area_of_both_spins_per_A2": 32.7, "mean_speed_1e5_m_s": 13.6, "states_per_eV_and_atom": 0.335}, "r²SCAN with spin–orbit coupling": {"rho_lambda_1e-16_ohm_m2": 9.18, "ballistic_conductance_1e15_S_m2": {"(001)": 0.727, "(110)": 0.831, "(111)": 0.875, "mean over all planes": 0.817}, "area_of_both_spins_per_A2": 33.3, "mean_speed_1e5_m_s": 14.5, "states_per_eV_and_atom": 0.306}, "LAK": {"rho_lambda_1e-16_ohm_m2": 9.39, "ballistic_conductance_1e15_S_m2": {"(001)": 0.709, "(110)": 0.811, "(111)": 0.854, "mean over all planes": 0.799}, "area_of_both_spins_per_A2": 32.5, "mean_speed_1e5_m_s": 14.2, "states_per_eV_and_atom": 0.306}, "TASK": {"rho_lambda_1e-16_ohm_m2": 9.33, "ballistic_conductance_1e15_S_m2": {"(001)": 0.714, "(110)": 0.817, "(111)": 0.86, "mean over all planes": 0.804}, "area_of_both_spins_per_A2": 32.8, "mean_speed_1e5_m_s": 15.1, "states_per_eV_and_atom": 0.289}, "HSE06": {"rho_lambda_1e-16_ohm_m2": 9.2, "ballistic_conductance_1e15_S_m2": {"(001)": 0.728, "(110)": 0.83, "(111)": 0.872, "mean over all planes": 0.815}, "area_of_both_spins_per_A2": 33.2, "mean_speed_1e5_m_s": 15.7, "states_per_eV_and_atom": 0.283}}, "mean_rho_lambda": {"range_across_methods_as_percent_of_their_mean": 5.3, "over_copper's_in_the_same_functional": {"r²SCAN": 1.4, "PBEsol": 1.37, "RPBE": 1.35, "r²SCAN with spin–orbit coupling": 1.39, "LAK": 1.42, "TASK": 1.42, "HSE06": 1.4}}, "sheets_in_r²SCAN_at_0_K_with_at_least_1_percent_of_the_area": [{"copies": 3, "form": "closed, around electrons", "percent_of_the_area": 97.0, "mean_speed_1e5_m_s": 14.6}, {"copies": 1, "form": "closed, around electrons", "percent_of_the_area": 2.9, "mean_speed_1e5_m_s": 11.7}], "percent_of_the_projected_states_within_0.1_eV_of_the_Fermi_level_in_r²SCAN": {"Sn s": 23, "Sn p": 31, "Sn d": 1, "P s": 4, "P p": 38, "P d": 2}, "run_times": ["r²SCAN relaxation of the crystal, with a search for lower electronic states, in the DFT code (2 atoms): 10 s on 32 vCPUs (AMD EPYC).", "PBEsol relaxation of the crystal, with a search for lower electronic states, in the DFT code (2 atoms): 45 s on 32 vCPUs (Intel Xeon).", "RPBE relaxation of the crystal, with a search for lower electronic states, in the DFT code (2 atoms): 53 s on 32 vCPUs (Intel Xeon).", "r²SCAN Fermi surface, in the DFT code (2 atoms): 9 s on 16 vCPUs (Intel Xeon Platinum 8488C).", "PBEsol Fermi surface, in the DFT code (2 atoms): 6 s on 16 vCPUs (Intel Xeon Platinum 8488C).", "RPBE Fermi surface, in the DFT code (2 atoms): 6 s on 16 vCPUs (Intel Xeon Platinum 8488C).", "r²SCAN with spin–orbit coupling Fermi surface, in the DFT code (2 atoms): 12 s on 16 vCPUs (Intel Xeon Platinum 8488C).", "LAK Fermi surface, in the DFT code (2 atoms): 8 s on 16 vCPUs (Intel Xeon Platinum 8488C).", "TASK Fermi surface, in the DFT code (2 atoms): 7 s on 16 vCPUs (Intel Xeon Platinum 8488C).", "HSE06 Fermi surface, in the DFT code (2 atoms): 10 s on 16 vCPUs (Intel Xeon Platinum 8488C)."]}